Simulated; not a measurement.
{"property": "nucleation of a metal on a surface: a small cluster, flat against heaped", "metal": "Sb", "atoms": 6, "substrate": "bare TiN(100)", "series": ["Sb clusters on bare TiN(100), by the number of atoms", "Clusters of 6 atoms on bare TiN(100), by the metal", "Clusters of 6 Sb atoms, by the substrate"], "slab": "The slab was cut from the bulk crystal, with 4 atomic layers. The lowest 2 are held at the bulk's places. Its cell has 104 atoms. ", "method": "Plane-wave PAW DFT, with a dipole correction, a 3×3 k-mesh and 0.15 eV of Gaussian smearing, from which the energies are extrapolated to none. r²SCAN+rVV10 (cutoff 510 eV) chose the structures. RPBE (510 eV) and PBEsol (510 eV) relaxed those again wherever they give a value, with no wider search. All are on r²SCAN+rVV10's lattice. In the DFT code each final energy had a search for lower electronic states with collinear spins, which doesn't try every magnetic order. There is no spin–orbit, zero-point or thermal term, and no vibrations were calculated. The free atom is in each method's lowest state, which needn't be the real atom's.", "search": "The learned potentials PET-MAD-S v1.6.0 and PET-OMat-S v1.0.0 (with D3) and a third one relaxed 530 random, grown and altered starts, and any that split or came within 4.3 Å of its periodic image was dropped. r²SCAN+rVV10 at 450 eV on a 2×2 k-mesh shifted off Γ began to relax 23 of their low structures, and went on with 8, of which 3 had the full settings. A potential also chose some of the relaxations' steps, but every structure here ends on DFT's own forces (at most 0.06 eV/Å, or 0.08 in the other relaxed methods).", "definitions": "A cluster is heaped if an atom sits on top of others, or stands over 1.2 Å above one and clearly further from the slab, so an upright one counts. Any other is called flat, and can be tilted, puckered or even three-dimensional. Either may be a saddle. One under which a bond of the slab has parted counts apart, as reacted. Reactions, alloying and defects weren't searched for. But for their difference, the energies are of the lower of flat and heaped, and a positive binding is a gain.", "known_errors": "This method missed our own marks against measurements. In r²SCAN+rVV10, dimers' binding on metals had a median error of 47% (0.09 eV; always guessing the measured median gives 34%), too strong in 6 of 14, with the right sign in 10 of 11 changes over 0.1 eV. Lone atoms' binding, nearly all on metals, had a median error of 26% (0.53 eV; always guessing the measured median gives 15%), too strong in 21 of 26, with the right sign in 48 of 62 changes over 0.1 eV. Whether the flat cluster of six is the lower gave the observed wetting in 50 of 59 pairs, and wrongly said 'wets' in 9 and 'does not wet' in 0, while guessing that metals alone are wetted gets 50. No nitride, silica or passivated face was among these. A search of twice the effort from another seed, on 25 random pairs of this sort, ended over 0.1 eV lower for 8 of 129 structures and as much higher for 1 (by at most 1.2 eV, or 11% of that one's binding against free atoms). It found 6 forms that the first hadn't, and missed 3. With a denser mesh (and a metal one layer thicker) or a wider sheet, the binding per atom of 12 clusters of four against free atoms moved by at most 0.09 eV (2%). Heaped less flat moved by at most 0.11 eV (10% of its mean size), but for one case whose new search missed the lowest heap, by 2.0 eV.", "energies_eV": {"heaped less flat, for the whole cluster (positive if flat is lower)": {"r²SCAN+rVV10": -0.15, "RPBE": -0.11, "PBEsol": -0.07}, "binding per atom, against lone adatoms": {"r²SCAN+rVV10": 0.15, "RPBE": 0.35, "PBEsol": 0.17}, "binding of the last atom, against a lone adatom": {"r²SCAN+rVV10": -0.04, "RPBE": 0.19, "PBEsol": -0.01}, "binding per atom, against free atoms": {"r²SCAN+rVV10": 2.83, "RPBE": 2.2, "PBEsol": 2.98}, "binding against two clusters, of 4 and 2 atoms": {"r²SCAN+rVV10": 0.18, "RPBE": 0.12, "PBEsol": 0.37}, "binding against two clusters, of 3 and 3 atoms": {"r²SCAN+rVV10": 0.04, "RPBE": -0.05, "PBEsol": 0.19}}, "agreement_on_the_sign": {"heaped less flat, for the whole cluster (positive if flat is lower)": "all 3 methods agree", "binding per atom, against lone adatoms": "all 3 methods agree"}, "structures_in_r²SCAN+rVV10": {"surface_cell_ang": [[10.77, 0.0], [0.0, 10.77]], "flat": {"shape": "planar", "raised_atoms": 0, "distances_between_neighbours_ang": [2.72, 2.72, 2.79, 2.94, 2.97, 2.99, 3.01], "each_atom's_nearest_in_the_slab_ang": ["Ti 2.98", "Ti 2.92", "Ti 2.92", "Ti 2.96", "Ti 2.91", "Ti 2.93"], "heights_over_the_clean_slab's_highest_atom_but_H_ang": [2.93, 2.92, 2.87, 2.95, 2.89, 2.92], "largest_move_of_a_slab_atom_but_H_ang": 0.16, "bader_charge_e": -1.37, "atoms'_Hirshfeld_moments_muB": [0.0, 0.0, 0.0, 0.0, 0.0, 0.0], "moment_of_the_cell_muB": 0.0, "work_function_eV": 4.8, "binding_within_the_cluster_lifted_off_and_frozen_eV": 10.7, "binding_of_that_frozen_cluster_to_the_slab_eV": 6.15, "distance_to_its_periodic_image_ang": 4.4, "atoms_from_its_middle_ang": ["Sb 0.61 0.97 0.02", "Sb 3.28 -0.30 0.01", "Sb 1.86 -2.62 -0.04", "Sb -0.87 -1.39 0.04", "Sb -3.18 0.53 -0.03", "Sb -1.69 2.81 0.01"], "nearest_slab_atoms_ang": ["Ti -3.35 0.40 -2.93", "Ti 1.61 -2.92 -2.93", "Ti 3.27 -0.43 -2.91", "Ti -1.69 2.89 -2.93", "Ti -0.87 -1.25 -2.92", "Ti 0.79 1.22 -2.94"]}, "heaped": {"shape": "three-dimensional", "raised_atoms": 1, "distances_between_neighbours_ang": [2.8, 2.81, 2.82, 2.82, 2.82, 2.9, 3.13], "each_atom's_nearest_in_the_slab_ang": ["Ti 2.91, N 3.04, Ti 3.25", "Ti 2.91, Ti 3.11, N 3.14", "Ti 2.95, Ti 3.06, N 3.30, N 3.32", "Ti 2.90, Ti 3.10, N 3.21", "N 2.65, Ti 2.85, Ti 3.04", "N 4.50"], "heights_over_the_clean_slab's_highest_atom_but_H_ang": [2.76, 2.73, 2.76, 2.74, 2.4, 4.4], "largest_move_of_a_slab_atom_but_H_ang": 0.68, "bader_charge_e": -1.55, "atoms'_Hirshfeld_moments_muB": [0.0, 0.0, 0.0, 0.0, 0.0, 0.0], "moment_of_the_cell_muB": 0.0, "work_function_eV": 4.47, "binding_within_the_cluster_lifted_off_and_frozen_eV": 10.83, "binding_of_that_frozen_cluster_to_the_slab_eV": 6.16, "distance_to_its_periodic_image_ang": 5.1, "atoms_from_its_middle_ang": ["Sb 1.75 0.44 -0.21", "Sb -2.14 -0.03 -0.24", "Sb -1.29 -2.70 -0.20", "Sb 1.51 -2.37 -0.22", "Sb 0.50 3.29 -0.56", "Sb -0.34 1.37 1.43"], "nearest_slab_atoms_ang": ["N 1.11 3.68 -3.12", "Ti -1.01 3.24 -2.98", "Ti 2.31 -2.58 -3.00", "Ti -2.61 0.70 -3.01", "Ti 1.45 1.55 -2.88", "Ti -1.81 -3.38 -3.02", "N 1.91 -0.53 -3.08", "Ti -0.14 -0.96 -2.44", "N -2.23 -1.34 -3.08", "N 0.25 -3.00 -3.11"]}}, "lone_adatom": {"binding_against_the_free_atom_eV": {"r²SCAN+rVV10": 2.68, "RPBE": 1.85, "PBEsol": 2.81}, "in_r²SCAN+rVV10": {"each_atom's_nearest_in_the_slab_ang": ["N 2.14"], "heights_over_the_clean_slab's_highest_atom_but_H_ang": [2.01], "largest_move_of_a_slab_atom_but_H_ang": 0.12, "bader_charge_e": -0.28, "atoms'_Hirshfeld_moments_muB": [0.0], "moment_of_the_cell_muB": 0.0, "work_function_eV": 3.33}}, "free_atom's_unpaired_electrons": {"r²SCAN+rVV10": 3.0, "RPBE": 3.0, "PBEsol": 3.0}, "clean_slab_in_r²SCAN+rVV10": {"work_function_eV": 2.77}, "other_runs": "Those of the lone adatom, the clean slab and the other references are in this pair's record of two atoms, and each smaller cluster's in its own.", "run_times": ["relaxations with a learned potential, and not DFT, 5 runs (110 atoms): 1 to 27 s each on one shared H100.", "search for a cluster's structures on the learned potential PET-MAD-S v1.6.0 (110 atoms): 883 s on 8 vCPUs (AMD EPYC).", "search for a cluster's structures on the learned potential PET-OMat-S v1.0.0 (110 atoms): 661 s on 8 vCPUs (AMD EPYC).", "r²SCAN+rVV10 points of a first look at a cluster, in the DFT code, 11 runs (110 atoms): 80 to 230 s each on 8 vCPUs (AMD EPYC, AMD EPYC 9755, Intel Xeon).", "r²SCAN+rVV10 points of a first look at a cluster (first steps chosen on PET-MAD-S v1.6.0, corrected to them), in the DFT code, 6 runs (110 atoms): 96 to 267 s each on 8 vCPUs (AMD EPYC, AMD EPYC 9755, Intel Xeon).", "r²SCAN+rVV10 points of a first look at a cluster (first steps chosen on PET-OMat-S v1.0.0, corrected to them), in the DFT code, 6 runs (110 atoms): 93 to 296 s each on 8 vCPUs (AMD EPYC, Intel Xeon).", "r²SCAN+rVV10 points that relax a cluster (first steps chosen on PET-MAD-S v1.6.0, corrected to them), in the DFT code (110 atoms): 164 s on 8 vCPUs (AMD EPYC).", "r²SCAN+rVV10 points that relax a cluster (first steps chosen on PET-OMat-S v1.0.0, corrected to them), in the DFT code (110 atoms): 284 s on 8 vCPUs (AMD EPYC 9755).", "r²SCAN+rVV10 points that relax a cluster, with the search for lower states, in the DFT code, 3 runs (110 atoms): 516 to 1,025 s each on 32 vCPUs (AMD EPYC, AMD EPYC 9755).", "RPBE points that relax a cluster, with the search for lower states, in the DFT code, 2 runs (110 atoms): 247 to 910 s each on 32 vCPUs (AMD EPYC, Intel Xeon).", "PBEsol points that relax a cluster, with the search for lower states, in the DFT code, 2 runs (110 atoms): 240 to 944 s each on 32 vCPUs (AMD EPYC, Intel Xeon).", "r²SCAN+rVV10 single points of a cluster lifted off its slab, with the search for lower states, in the DFT code, 2 runs (6 atoms): 132 to 789 s each on 8 vCPUs (AMD EPYC, Intel Xeon)."]}